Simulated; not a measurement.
{"property": "local vibrational modes of a defect", "host": "4H-SiC", "formula": "SiC", "defect": "O on a site of C paired with an interstitial H", "symbol": "O_C–H_i", "charge": "+1", "space_group_of_the_host": "P6_3mc", "series": ["Local modes of an interstitial H paired with another defect, in 4H-SiC", "Local modes of O_C–H_i in 4H-SiC, by charge", "Local modes of O_C–H_i(+1) across hosts"], "method": "Every value is calculated by DFT, and not measured, in the plane-wave PAW program VASP 6.6.1, and is in the meta-GGA r²SCAN unless it's under another method's name. The cell has 96 sites, on the lattice of r²SCAN in our DFT code, with one mean-value k-point, a cutoff of 500 eV and the PAW files C_GW_new, H_GW, O_GW_new and Si. Its charge has a uniform background, and its forces no correction for that. Each run began with a rough one in PBEsol, from neutral atoms, whose mismatch in charge can set off a BRMIX warning there. The form and spin that it starts from were the lowest at this charge in HSE06, in a search of many sites, shapes and spins in our DFT code, on an earlier build, in which this charge is stable for some Fermi levels. That leaves out states whose carrier spreads into the host's bands. Such a search misses a lower form in about 4% of cases. r²SCAN relaxed that start, and moved each light atom (H#2 and O#1) by ±0.02 Å along three axes. The other force constants began as the perfect supercell's in r²SCAN, with guessed springs for new bonds. Those that a local mode needs were then calculated, by further moves along it, until at least 95% of it lay along calculated moves. That analysis is by our own code. To compare methods, the screened hybrid HSE06 and the GGAs PBEsol and RPBE were each set to relax the defect in that cell, and to move it there along the highest of those modes, up to three (only the highest of a degenerate set), allowing for a small change in their shape. All keep that one lattice. Each method's own would change its values. A stretch's anharmonic levels solve Schrödinger's equation on r²SCAN's curve along that mode alone. That leaves out its coupling to bends, rotation and the neighbours' own motion, which matters most for H between two atoms or in a strong hydrogen bond. There is no dispersion term, spin–orbit coupling, temperature or zero-point expansion of the lattice.", "lab_check": "For modes of H, r²SCAN passed a check against 43 measured lines, mostly stretches, in Si, Ge, III–V and II–VI compounds and oxides. Taking the anharmonic fundamental where one is given, it was 3.3% off on average and 12% at worst, and its changes between defects in one host were 15% off, with the right sign in all 61 that were over 3%. Ten of those stretches have only a harmonic value, which was 5% too high on average. With the same anharmonic shifts, HSE06 was about 4% off (mostly too high), PBEsol 6% (mostly too low) and RPBE 3%. For modes of heavier atoms, r²SCAN passed a check against 45 measured lines in semiconductors, with none in an oxide. It found no mode for one. Its harmonic values of the rest were 2.0% off on average and 9% at worst, and its changes between defects in one host were 8% off, with the right sign in 269 of the 270 that were over 3%. HSE06 was about 2% off, and PBEsol and RPBE 3 to 4% too low. Over both H and heavier atoms, 45 isotope shifts were 4.6% off. Most of the measured lines were read in abstracts, reviews and tables, and no mode in a gap of the host's bands was among them.", "known_error": "In 95 defects in oxides, nitrides and other crystals with wide gaps, a cell of about twice this size changed local modes by 0.5% on average and 2.6% at most, but for one that relaxed otherwise. A 2×2×2 k-mesh changed those of about 120 defects by 0.2% on average and 3% at most. Harder PAW files at 950 eV changed 115 defects' modes by 0.5% on average and 7% at most. Moving every atom changed three defects' by at most 0.2%. A mode near a band's edge can count as local in one cell and not in another, and one can be missed if it's weakly localised, above all in a gap, or if it lies mostly on a displaced neighbour. Under 1,000 cm⁻¹ HSE06's values, which come from its forces, are now and then rough. ", "definitions": "A local mode here lies outside the perfect crystal's phonon bands (over 1% above their top, or in a gap and 2.5% clear of them), and has at least 30% of its kinetic energy on the light atoms and their neighbours. The defect's other atoms may have modes of their own, which are given apart, and only where they were calculated and lie over 2% above the bands. The point group is that of the atoms within about 3 Å of the defect, to 0.05 Å. Modes that it makes degenerate are given as one, at their mean, since the cell's shape and its k-points can split them, and can lower the point group too. Wavenumbers are harmonic unless they're called anharmonic, and are for each element's commonest isotope. Whether a mode shows in infrared absorption or Raman scattering isn't calculated. A light atom's force constants and own wavenumbers are with every other atom held, along its three principal axes, and aren't lines of a spectrum. Its quartiles are those of the wavenumbers among which its kinetic energy along that axis is shared once all atoms move. Inside the host's bands these are rough, since they rest mostly on the perfect crystal's force constants, and are no sharp lines. A small v is a vacancy.", "notes": ["In the search r²SCAN preferred a somewhat different structure, so in r²SCAN this one may be metastable."], "structure_in_r²SCAN": {"shape": "One O lies 0.63 Å from a 4-fold site of C, with 3 Si at 1.76 to 1.97 Å and 1 H at 1.91 Å. One H lies between the sites, with 2 Si at 1.49 to 1.77 Å. Those two atoms are 1.91 Å apart.", "point_group": "C1", "atoms_Å": {"O#1": "0.000 0.000 0.000", "H#2": "0.592 1.457 1.088", "Si#3": "2.083 1.503 1.089", "Si#4": "0.329 0.312 -1.697", "Si#5": "-1.166 1.286 0.929", "Si#6": "0.330 -1.506 0.877", "C#7": "2.009 1.317 2.921", "C#8": "1.994 3.164 0.301"}, "largest_force_left_eV/Å": 0.006}, "electrons_in_r²SCAN": {"net_spin_μB": 0, "least_gap_within_one_spin_at_the_k_point_eV": 3.06, "energies_of_other_net_spins_above_it_unrelaxed_eV": {"2 μB": 3.04}}, "top_of_the_host's_phonon_bands_in_r²SCAN": "956 cm⁻¹, from the force constants of a perfect cell of 160 sites. Those lack the long-range field of the longest longitudinal optical waves, which may lie higher, or in a gap. Without that field a gap among the optical bands can also close, and a mode in it then isn't listed.", "local_modes": [{"r²SCAN_wavenumber_cm⁻¹": 2210, "degeneracy": 1, "lies": "131% above the host's phonon bands", "motion": "It mainly stretches Si#3–H#2.", "shares_of_its_kinetic_energy": {"H#2": 0.97}, "moves_for_a_longest_of_1": {"H#2": "-0.96 -0.24 -0.17"}, "changes_of_bonds_with_those_moves": {"H#2–Si#3": 0.99, "H#2–Si#5": -0.98, "O#1–H#2": -0.59}, "direction_of_H#2's_move": "80° from the c axis", "isotopes_in_r²SCAN": [{"change": "D in place of H at H#2", "wavenumber_cm⁻¹": 1584, "shift_cm⁻¹": -625.8, "ratio_of_H's_to_D's": 1.395}], "anharmonic_in_r²SCAN": {"fundamental_cm⁻¹": "not given, as the stretch pulls on the neighbours too hard for one coordinate to describe it, which makes its harmonic value rough too", "change_in_Si#3–H#2_in_Å_and_energy_in_eV": ["-0.305 1.321", "-0.153 0.266", "0.000 0.000", "0.153 0.194", "0.305 0.725", "0.458 1.662"]}, "by_method_cm⁻¹": {"r²SCAN": 2210, "HSE06": 2275, "PBEsol": 2091, "RPBE": 2081}, "methods'_range_as_%_of_their_mean": 9.0}, {"r²SCAN_wavenumber_cm⁻¹": 1089, "degeneracy": 1, "lies": "14% above the host's phonon bands", "motion": "H#2 moves across its bonds to Si#3 and Si#5: a bend, or wag.", "shares_of_its_kinetic_energy": {"H#2": 0.83, "O#1": 0.07, "Si#3": 0.02}, "moves_for_a_longest_of_1": {"O#1": "-0.04 -0.05 -0.03", "H#2": "-0.27 0.67 0.69"}, "changes_of_bonds_with_those_moves": {"H#2–Si#3": 0.28, "H#2–Si#5": -0.13, "O#1–H#2": 0.89}, "direction_of_H#2's_move": "46° from the c axis", "isotopes_in_r²SCAN": [{"change": "D in place of H at H#2", "no_value": "It then mixes with other modes, or no longer counts as local."}, {"change": "¹⁸O in place of ¹⁶O at O#1", "wavenumber_cm⁻¹": 1085, "shift_cm⁻¹": -3.9}], "by_method_cm⁻¹": {"r²SCAN": 1089, "HSE06": 1044, "PBEsol": 1061, "RPBE": 1108}, "methods'_range_as_%_of_their_mean": 6.0}, {"r²SCAN_wavenumber_cm⁻¹": 1011, "degeneracy": 1, "lies": "6% above the host's phonon bands, but so near them that the longest longitudinal optical waves, which the cell lacks, may reach it", "motion": "H#2 moves across its bonds to Si#3 and Si#5: a bend, or wag.", "shares_of_its_kinetic_energy": {"H#2": 0.59, "C#8": 0.17, "C#7": 0.16}, "moves_for_a_longest_of_1": {"H#2": "-0.06 0.73 -0.68", "C#7": "0.10 0.03 0.10", "C#8": "-0.11 -0.10 0.02"}, "changes_of_bonds_with_those_moves": {"O#1–H#2": 0.16}, "direction_of_H#2's_move": "47° from the c axis", "isotopes_in_r²SCAN": [{"change": "D in place of H at H#2", "no_value": "It then mixes with other modes, or no longer counts as local."}], "by_method_cm⁻¹": {"r²SCAN": 1011, "HSE06": 997, "PBEsol": 974, "RPBE": 1004}, "methods'_range_as_%_of_their_mean": 3.7}, {"r²SCAN_wavenumber_cm⁻¹": 644, "degeneracy": 1, "lies": "in the gap between the host's phonon bands, from 627 to 740 cm⁻¹", "shares_of_its_kinetic_energy": {"O#1": 0.45, "Si#4": 0.11, "Si#6": 0.07, "Si#3": 0.02, "H#2": 0.02}, "moves_for_a_longest_of_1": {"O#1": "-0.07 -0.56 0.82", "H#2": "-0.01 0.54 -0.64", "Si#3": "0.01 -0.12 0.11", "Si#4": "-0.01 0.10 -0.36", "Si#6": "0.03 0.27 -0.12", "C#7": "-0.08 -0.01 -0.02", "C#8": "0.09 0.01 0.04"}, "changes_of_bonds_with_those_moves": {"O#1–Si#4": 1.27, "O#1–Si#6": -1.16}, "direction_of_O#1's_move": "35° from the c axis", "isotopes_in_r²SCAN": [{"change": "¹⁸O in place of ¹⁶O at O#1", "no_value": "It then mixes with other modes, or no longer counts as local."}]}], "light_atoms_in_r²SCAN": [{"atom": "H#2", "neighbours_Å": {"Si#3": 1.492, "Si#5": 1.773}, "angle_between_them_°": 174, "principal_axes": [{"axis": "-0.96 -0.24 -0.17", "force_constant_eV/Å²": 17.7, "own_wavenumber_cm⁻¹": 2183, "quartiles_cm⁻¹": [2210, 2210, 2210]}, {"axis": "-0.29 0.67 0.69", "force_constant_eV/Å²": 3.85, "own_wavenumber_cm⁻¹": 1019, "quartiles_cm⁻¹": [1090, 1090, 1090]}, {"axis": "0.06 -0.71 0.71", "force_constant_eV/Å²": 3.05, "own_wavenumber_cm⁻¹": 907, "quartiles_cm⁻¹": [770, 1010, 1010]}], "harmonic_zero_point_energy_saved_by_D_meV": 73}, {"atom": "O#1", "neighbours_Å": {"Si#4": 1.757, "Si#6": 1.774, "H#2": 1.912, "Si#5": 1.969}, "principal_axes": [{"axis": "0.07 0.58 -0.81", "force_constant_eV/Å²": 21.7, "own_wavenumber_cm⁻¹": 608, "quartiles_cm⁻¹": [560, 640, 640]}, {"axis": "-0.03 -0.81 -0.58", "force_constant_eV/Å²": 16.4, "own_wavenumber_cm⁻¹": 529, "quartiles_cm⁻¹": [330, 440, 540]}, {"axis": "1.00 -0.07 0.04", "force_constant_eV/Å²": 8.06, "own_wavenumber_cm⁻¹": 370, "quartiles_cm⁻¹": [170, 300, 410]}]}], "bonds_by_method_Å": {"H#2–Si#3": {"r²SCAN": 1.492, "HSE06": 1.482, "PBEsol": 1.529, "RPBE": 1.525}, "mean from O#1 to Si#4 and Si#6": {"r²SCAN": 1.765, "HSE06": 1.77, "PBEsol": 1.775, "RPBE": 1.778}}, "host_crystal": {"primitive_cell_Å": ["3.0779 0.0000 0.0000", "-1.5390 2.6655 0.0000", "0.0000 0.0000 10.0772"], "supercell_matrices": {"96 sites": [[4, 2, 0], [-2, 2, 0], [1, 2, 1]]}}, "run_times": ["r²SCAN relaxation, force constants and local modes, in VASP, in the small cell (97 atoms): 3,129 s on 16 vCPUs (Intel Xeon).", "HSE06 relaxation and displacements, in VASP, in the small cell (97 atoms): 1,370 s on 32 vCPUs (AMD EPYC).", "PBEsol relaxation and displacements, in VASP, in the small cell (97 atoms): 260 s on 16 vCPUs (AMD EPYC).", "RPBE relaxation and displacements, in VASP, in the small cell (97 atoms): 406 s on 16 vCPUs (AMD EPYC).", "r²SCAN single point at another spin, in VASP, in the small cell (97 atoms): 133 s on 16 vCPUs (Intel Xeon)."]}